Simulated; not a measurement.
{"series": "Reactions of WO2Cl2 in the gas: addition at W–O", "what_changes": "the other molecule", "about": "These values are gathered from the members' own records, and the series may have further members that aren't given here. A pair of members is compared in the methods that have both. The methods disagree on it if two put it in opposite orders, each by more than any stated margin, and it's otherwise too close to tell if one is within that margin. Signs are counted likewise. A percentage is null where the mean size is within the margin. Agreement between methods doesn't show that they're right.", "quantities": [{"quantity": "the reaction's enthalpy at 298 K, in kJ/mol", "methods_and_checks": ["Single points in def2-TZVPD in PySCF, on ωB97X-D3(BJ) structures (or in a few cases ωB97X-V's) that the learned potential OrbMol-v2 proposed, with harmonic thermal terms. Each is one reaction of free molecules in the gas, which was listed by rule, and the pair may react faster in another way. Against measurements on small molecules, ωB97M-V missed three of our five marks. Its reaction enthalpies are off by 7 kJ/mol on average (8%) in 27 cases with no transition metal, which passed, and by 20 (24%) in 14 with one, which missed. Its 16 rates of abstraction are off threefold on average, which passed. Its 12 other rates are off twentyfold, and their changes between like cases by 106%, which missed. The worst are its only two of transition metals: Ti(NMe2)4 with NH3 is ten million times too slow, for no known reason, and Fe(CO)4 with H2, which changes spin, 20,000 times too fast. Its 20 activation energies are off by 7 kJ/mol (42%), which missed. In that order CCSD(T), which lacks that Ti case, is off by 6%, 16%, elevenfold, eightfold and 21%. Four more cases have no calculated rate. Nearly all the rates are of silanes and germanes, and none is of Mo, W, Ru, Rh or Ir, nor of an exchange between centres, a silylation, an addition to an oxo or a transfer of O."], "members": [{"member": "WO2Cl2 + BCl3 → WO(BCl2O)Cl3", "ωB97M-V": -86.5, "PW6B95-D3(BJ)": -92.0, "PBE0-D3(BJ)": -88.2, "r²SCAN-D4": -90.6}, {"member": "WO2Cl2 + BH3 → WH(O)(BH2O)Cl2", "note": "Its own record has doubts.", "ωB97M-V": -99.4, "PW6B95-D3(BJ)": -100.4, "PBE0-D3(BJ)": -102.1, "r²SCAN-D4": -97.0}, {"member": "WO2Cl2 + CH3OH → WO(CH3O)(OH)Cl2", "note": "Its own record has doubts.", "ωB97M-V": -69.1, "PW6B95-D3(BJ)": -67.9, "PBE0-D3(BJ)": -69.9, "r²SCAN-D4": -76.8}, {"member": "WO2Cl2 + H2 → WH(O)(OH)Cl2", "note": "Its own record has doubts.", "ωB97M-V": 33.0, "PW6B95-D3(BJ)": 40.1, "PBE0-D3(BJ)": 31.7, "r²SCAN-D4": 44.8}, {"member": "WO2Cl2 + H2O → WO(OH)2Cl2", "note": "Its own record has doubts.", "ωB97M-V": -43.9, "PW6B95-D3(BJ)": -40.4, "PBE0-D3(BJ)": -42.6, "r²SCAN-D4": -49.0}, {"member": "WO2Cl2 + H2S → WO(OH)(SH)Cl2", "note": "Its own record has doubts.", "ωB97M-V": -12.1, "PW6B95-D3(BJ)": -16.2, "PBE0-D3(BJ)": -22.1, "r²SCAN-D4": -18.7}, {"member": "WO2Cl2 + HBr → WO(OH)BrCl2", "note": "Its own record has doubts.", "ωB97M-V": -35.0, "PW6B95-D3(BJ)": -39.3, "PBE0-D3(BJ)": -43.0, "r²SCAN-D4": -40.9}, {"member": "WO2Cl2 + HCOOH → WO(HCOO)(OH)Cl2", "note": "Its own record has doubts.", "ωB97M-V": -51.4, "PW6B95-D3(BJ)": -46.3, "PBE0-D3(BJ)": -43.7, "r²SCAN-D4": -52.9}, {"member": "WO2Cl2 + HCl → WO(OH)Cl3", "note": "Its own record has doubts.", "ωB97M-V": -34.7, "PW6B95-D3(BJ)": -37.5, "PBE0-D3(BJ)": -41.0, "r²SCAN-D4": -41.6}, {"member": "WO2Cl2 + HF → WO(OH)Cl2F", "note": "Its own record has doubts.", "ωB97M-V": -67.0, "PW6B95-D3(BJ)": -62.5, "PBE0-D3(BJ)": -63.1, "r²SCAN-D4": -74.9}, {"member": "WO2Cl2 + HI → WO(OH)Cl2I", "note": "Its own record has doubts.", "ωB97M-V": -26.8, "PW6B95-D3(BJ)": -33.4, "PBE0-D3(BJ)": -37.3, "r²SCAN-D4": -31.6}, {"member": "WO2Cl2 + N2H4 → WO(NH2NH)(OH)Cl2", "note": "Its own record has doubts.", "ωB97M-V": -64.3, "PW6B95-D3(BJ)": -65.2, "PBE0-D3(BJ)": -68.4, "r²SCAN-D4": -67.2}, {"member": "WO2Cl2 + NH3 → WO(NH2)(OH)Cl2", "note": "Its own record has doubts.", "ωB97M-V": -16.2, "PW6B95-D3(BJ)": -11.4, "PBE0-D3(BJ)": -15.1, "r²SCAN-D4": -12.8}, {"member": "WO2Cl2 + Si2H6 → WO(SiH3O)(SiH3)Cl2", "note": "Its own record has doubts.", "ωB97M-V": -76.1, "PW6B95-D3(BJ)": -71.2, "PBE0-D3(BJ)": -64.5, "r²SCAN-D4": -56.5}, {"member": "WO2Cl2 + SiCl(CH3)3 → WO(Si(CH3)3(O))Cl3", "note": "Its own record has doubts.", "ωB97M-V": -69.2, "PW6B95-D3(BJ)": -74.1, "PBE0-D3(BJ)": -71.6, "r²SCAN-D4": -72.2}, {"member": "WO2Cl2 + SiH2Cl2 → WO(SiH2ClO)Cl3", "note": "Its own record has doubts.", "ωB97M-V": -60.6, "PW6B95-D3(BJ)": -65.9, "PBE0-D3(BJ)": -60.8, "r²SCAN-D4": -63.5}, {"member": "WO2Cl2 + SiH3N(CH3)2 → WO(N(CH3)2)(SiH3O)Cl2", "note": "Its own record has doubts.", "ωB97M-V": -106.5, "PW6B95-D3(BJ)": -109.4, "PBE0-D3(BJ)": -109.2, "r²SCAN-D4": -111.2}, {"member": "WO2Cl2 + SiH4 → WH(O)(SiH3O)Cl2", "note": "Its own record has doubts.", "ωB97M-V": -58.2, "PW6B95-D3(BJ)": -52.7, "PBE0-D3(BJ)": -53.6, "r²SCAN-D4": -47.7}, {"member": "WO2Cl2 + SiH4 → WO(SiH3)(OH)Cl2", "note": "Its own record has doubts.", "ωB97M-V": 37.7, "PW6B95-D3(BJ)": 39.6, "PBE0-D3(BJ)": 31.0, "r²SCAN-D4": 49.4}], "agreement": {"margin": 4.0, "all methods": {"on_each_member's_sign": {"agree": 19, "disagree": 0}, "on_each_pair's_order": {"agree": 144, "disagree": 9, "too_close_to_tell": 18}}, "PW6B95-D3(BJ) against ωB97M-V": {"on_each_member's_sign": {"agree": 19, "disagree": 0}, "on_each_pair's_order": {"agree": 155, "disagree": 1, "too_close_to_tell": 15}, "mean_difference": 0.0105, "mean_absolute_difference_as_percent_of_the_mean_size": 7.3, "mean_absolute_difference_in_changes_between_members_as_percent_of_their_mean_size": 12.2}, "PBE0-D3(BJ) against ωB97M-V": {"on_each_member's_sign": {"agree": 19, "disagree": 0}, "on_each_pair's_order": {"agree": 148, "disagree": 3, "too_close_to_tell": 20}, "mean_difference": -1.43, "mean_absolute_difference_as_percent_of_the_mean_size": 8.4, "mean_absolute_difference_in_changes_between_members_as_percent_of_their_mean_size": 15.1}, "r²SCAN-D4 against ωB97M-V": {"on_each_member's_sign": {"agree": 19, "disagree": 0}, "on_each_pair's_order": {"agree": 154, "disagree": 7, "too_close_to_tell": 10}, "mean_difference": -0.242, "mean_absolute_difference_as_percent_of_the_mean_size": 11.8, "mean_absolute_difference_in_changes_between_members_as_percent_of_their_mean_size": 19.5}}}, {"quantity": "the enthalpy of the fastest path's highest saddle over the free reactants at 298 K, in kJ/mol", "methods_and_checks": ["Single points in def2-TZVPD in PySCF, on ωB97X-D3(BJ) structures (or in a few cases ωB97X-V's) that the learned potential OrbMol-v2 proposed, with harmonic thermal terms. Each is one reaction of free molecules in the gas, which was listed by rule, and the pair may react faster in another way. Against measurements on small molecules, ωB97M-V missed three of our five marks. Its reaction enthalpies are off by 7 kJ/mol on average (8%) in 27 cases with no transition metal, which passed, and by 20 (24%) in 14 with one, which missed. Its 16 rates of abstraction are off threefold on average, which passed. Its 12 other rates are off twentyfold, and their changes between like cases by 106%, which missed. The worst are its only two of transition metals: Ti(NMe2)4 with NH3 is ten million times too slow, for no known reason, and Fe(CO)4 with H2, which changes spin, 20,000 times too fast. Its 20 activation energies are off by 7 kJ/mol (42%), which missed. In that order CCSD(T), which lacks that Ti case, is off by 6%, 16%, elevenfold, eightfold and 21%. Four more cases have no calculated rate. Nearly all the rates are of silanes and germanes, and none is of Mo, W, Ru, Rh or Ir, nor of an exchange between centres, a silylation, an addition to an oxo or a transfer of O."], "members": [{"member": "WO2Cl2 + BH3 → WH(O)(BH2O)Cl2", "note": "Its own record has doubts.", "ωB97M-V": -77.8, "PW6B95-D3(BJ)": -77.8, "PBE0-D3(BJ)": -81.2, "r²SCAN-D4": -75.6}, {"member": "WO2Cl2 + CH3OH → WO(CH3O)(OH)Cl2", "note": "Its own record has doubts.", "ωB97M-V": 36.3, "PW6B95-D3(BJ)": 35.8, "PBE0-D3(BJ)": 29.9, "r²SCAN-D4": 21.0}, {"member": "WO2Cl2 + H2 → WH(O)(OH)Cl2", "note": "Its own record has doubts.", "ωB97M-V": 152.7, "PW6B95-D3(BJ)": 152.9, "PBE0-D3(BJ)": 139.1, "r²SCAN-D4": 144.0}, {"member": "WO2Cl2 + H2O → WO(OH)2Cl2", "note": "Its own record has doubts.", "ωB97M-V": 46.4, "PW6B95-D3(BJ)": 47.5, "PBE0-D3(BJ)": 40.4, "r²SCAN-D4": 31.7}, {"member": "WO2Cl2 + H2S → WO(OH)(SH)Cl2", "note": "Its own record has doubts.", "ωB97M-V": 70.0, "PW6B95-D3(BJ)": 62.9, "PBE0-D3(BJ)": 50.6, "r²SCAN-D4": 48.8}, {"member": "WO2Cl2 + HBr → WO(OH)BrCl2", "note": "Its own record has doubts.", "ωB97M-V": 36.4, "PW6B95-D3(BJ)": 32.6, "PBE0-D3(BJ)": 23.1, "r²SCAN-D4": 19.9}, {"member": "WO2Cl2 + HCOOH → WO(HCOO)(OH)Cl2", "note": "Its own record has doubts.", "ωB97M-V": -34.7, "PW6B95-D3(BJ)": -33.1, "PBE0-D3(BJ)": -36.1, "r²SCAN-D4": -43.2}, {"member": "WO2Cl2 + HCl → WO(OH)Cl3", "note": "Its own record has doubts.", "ωB97M-V": 37.5, "PW6B95-D3(BJ)": 35.6, "PBE0-D3(BJ)": 26.3, "r²SCAN-D4": 21.6}, {"member": "WO2Cl2 + HF → WO(OH)Cl2F", "note": "Its own record has doubts.", "ωB97M-V": 24.4, "PW6B95-D3(BJ)": 27.2, "PBE0-D3(BJ)": 23.5, "r²SCAN-D4": 11.7}, {"member": "WO2Cl2 + HI → WO(OH)Cl2I", "note": "Its own record has doubts.", "ωB97M-V": 47.8, "PW6B95-D3(BJ)": 40.8, "PBE0-D3(BJ)": 30.8, "r²SCAN-D4": 29.8}, {"member": "WO2Cl2 + N2H4 → WO(NH2NH)(OH)Cl2", "note": "Its own record has doubts.", "ωB97M-V": 37.2, "PW6B95-D3(BJ)": 35.0, "PBE0-D3(BJ)": 27.7, "r²SCAN-D4": 21.9}, {"member": "WO2Cl2 + NH3 → WO(NH2)(OH)Cl2", "note": "Its own record has doubts.", "ωB97M-V": 68.3, "PW6B95-D3(BJ)": 70.0, "PBE0-D3(BJ)": 59.0, "r²SCAN-D4": 57.5}, {"member": "WO2Cl2 + Si2H6 → WO(SiH3O)(SiH3)Cl2", "note": "Its own record has doubts.", "ωB97M-V": 112.0, "PW6B95-D3(BJ)": 100.2, "PBE0-D3(BJ)": 103.7, "r²SCAN-D4": 112.1}, {"member": "WO2Cl2 + SiCl(CH3)3 → WO(Si(CH3)3(O))Cl3", "note": "Its own record has doubts.", "ωB97M-V": 59.5, "PW6B95-D3(BJ)": 54.5, "PBE0-D3(BJ)": 58.1, "r²SCAN-D4": 58.0}, {"member": "WO2Cl2 + SiH2Cl2 → WO(SiH2ClO)Cl3", "note": "Its own record has doubts.", "ωB97M-V": 44.4, "PW6B95-D3(BJ)": 36.2, "PBE0-D3(BJ)": 38.3, "r²SCAN-D4": 38.8}, {"member": "WO2Cl2 + SiH3N(CH3)2 → WO(N(CH3)2)(SiH3O)Cl2", "note": "Its own record has doubts.", "ωB97M-V": -16.9, "PW6B95-D3(BJ)": -19.6, "PBE0-D3(BJ)": -18.5, "r²SCAN-D4": -18.6}, {"member": "WO2Cl2 + SiH4 → WH(O)(SiH3O)Cl2", "note": "Its own record has doubts.", "ωB97M-V": 64.5, "PW6B95-D3(BJ)": 56.9, "PBE0-D3(BJ)": 54.4, "r²SCAN-D4": 58.3}, {"member": "WO2Cl2 + SiH4 → WO(SiH3)(OH)Cl2", "note": "Its own record has doubts.", "ωB97M-V": 164.2, "PW6B95-D3(BJ)": 156.5, "PBE0-D3(BJ)": 143.0, "r²SCAN-D4": 151.6}], "agreement": {"margin": 4.0, "all methods": {"on_each_member's_sign": {"agree": 18, "disagree": 0}, "on_each_pair's_order": {"agree": 129, "disagree": 4, "too_close_to_tell": 20}}, "PW6B95-D3(BJ) against ωB97M-V": {"on_each_member's_sign": {"agree": 18, "disagree": 0}, "on_each_pair's_order": {"agree": 136, "disagree": 0, "too_close_to_tell": 17}, "mean_difference": -3.23, "mean_absolute_difference_as_percent_of_the_mean_size": 6.4, "mean_absolute_difference_in_changes_between_members_as_percent_of_their_mean_size": 7.8}, "PBE0-D3(BJ) against ωB97M-V": {"on_each_member's_sign": {"agree": 18, "disagree": 0}, "on_each_pair's_order": {"agree": 133, "disagree": 1, "too_close_to_tell": 19}, "mean_difference": -8.89, "mean_absolute_difference_as_percent_of_the_mean_size": 14.2, "mean_absolute_difference_in_changes_between_members_as_percent_of_their_mean_size": 11.4}, "r²SCAN-D4 against ωB97M-V": {"on_each_member's_sign": {"agree": 18, "disagree": 0}, "on_each_pair's_order": {"agree": 138, "disagree": 2, "too_close_to_tell": 13}, "mean_difference": -10.2, "mean_absolute_difference_as_percent_of_the_mean_size": 16.6, "mean_absolute_difference_in_changes_between_members_as_percent_of_their_mean_size": 12.5}}}]}